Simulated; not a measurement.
{"property": "local vibrational modes of a defect", "host": "monoclinic HfO₂", "formula": "HfO2", "defect": "Sr on a site of Hf paired with an interstitial H", "symbol": "Sr_Hf–H_i", "charge": "-1", "space_group_of_the_host": "P2_1/c", "series": ["Local modes of an interstitial H paired with another defect, in monoclinic HfO₂", "Local modes of Sr_Hf–H_i in monoclinic HfO₂, by charge", "Local modes of Sr_Hf–H_i(-1) across hosts"], "method": "Every value is calculated by DFT, and not measured, in the plane-wave PAW program VASP 6.6.1, and is in the meta-GGA r²SCAN unless it's under another method's name. The cell has 96 sites, on the lattice of r²SCAN in our DFT code, with one mean-value k-point, a cutoff of 500 eV and the PAW files H_GW, Hf_sv_GW, O_GW_new and Sr_sv_GW. Its charge has a uniform background, and its forces no correction for that. Each run began with a rough one in PBEsol, from neutral atoms, whose mismatch in charge can set off a BRMIX warning there. The form and spin that it starts from were the lowest at this charge in HSE06, in a search of many sites, shapes and spins in our DFT code, on an earlier build, in which this charge is stable for some Fermi levels. That leaves out states whose carrier spreads into the host's bands. Such a search misses a lower form in about 4% of cases. r²SCAN relaxed that start, and moved the light atom (H#1) by ±0.02 Å along three axes. The other force constants began as the perfect supercell's in r²SCAN, with guessed springs for new bonds. Those that a local mode needs were then calculated, by further moves along it, until at least 95% of it lay along calculated moves. That analysis is by our own code. To compare methods, the screened hybrid HSE06 and the GGAs PBEsol and RPBE were each set to relax the defect in that cell, and to move it there along the highest of those modes, up to three (only the highest of a degenerate set), allowing for a small change in their shape. All keep that one lattice. Each method's own would change its values. A stretch's anharmonic levels solve Schrödinger's equation on r²SCAN's curve along that mode alone. That leaves out its coupling to bends, rotation and the neighbours' own motion, which matters most for H between two atoms or in a strong hydrogen bond. There is no dispersion term, spin–orbit coupling, temperature or zero-point expansion of the lattice.", "lab_check": "For modes of H, r²SCAN passed a check against 43 measured lines, mostly stretches, in Si, Ge, III–V and II–VI compounds and oxides. Taking the anharmonic fundamental where one is given, it was 3.3% off on average and 12% at worst, and its changes between defects in one host were 15% off, with the right sign in all 61 that were over 3%. Ten of those stretches have only a harmonic value, which was 5% too high on average. With the same anharmonic shifts, HSE06 was about 4% off (mostly too high), PBEsol 6% (mostly too low) and RPBE 3%. Over both H and heavier atoms, 45 isotope shifts were 4.6% off. Most of the measured lines were read in abstracts, reviews and tables, and no mode in a gap of the host's bands was among them.", "known_error": "In 95 defects in oxides, nitrides and other crystals with wide gaps, a cell of about twice this size changed local modes by 0.5% on average and 2.6% at most, but for one that relaxed otherwise. A 2×2×2 k-mesh changed those of about 120 defects by 0.2% on average and 3% at most. Harder PAW files at 950 eV changed 115 defects' modes by 0.5% on average and 7% at most. Moving every atom changed three defects' by at most 0.2%. A mode near a band's edge can count as local in one cell and not in another, and one can be missed if it's weakly localised, above all in a gap, or if it lies mostly on a displaced neighbour. Under 1,000 cm⁻¹ HSE06's values, which come from its forces, are now and then rough. ", "definitions": "A local mode here lies outside the perfect crystal's phonon bands (over 1% above their top, or in a gap and 2.5% clear of them), and has at least 30% of its kinetic energy on the light atoms and their neighbours. The defect's other atoms may have modes of their own, which are given apart, and only where they were calculated and lie over 2% above the bands. The point group is that of the atoms within about 3 Å of the defect, to 0.05 Å. Modes that it makes degenerate are given as one, at their mean, since the cell's shape and its k-points can split them, and can lower the point group too. Wavenumbers are harmonic unless they're called anharmonic, and are for each element's commonest isotope. Whether a mode shows in infrared absorption or Raman scattering isn't calculated. A light atom's force constants and own wavenumbers are with every other atom held, along its three principal axes, and aren't lines of a spectrum. Its quartiles are those of the wavenumbers among which its kinetic energy along that axis is shared once all atoms move. Inside the host's bands these are rough, since they rest mostly on the perfect crystal's force constants, and are no sharp lines. A small v is a vacancy.", "structure_in_r²SCAN": {"shape": "One Sr lies on a 7-fold site of Hf, with 7 O at 2.25 to 2.45 Å and 1 H at 2.75 Å. One H lies between the sites, with 1 O at 0.97 Å. Those two atoms are 2.75 Å apart.", "point_group": "C1", "atoms_Å": {"H#1": "0.000 0.000 0.000", "O#2": "0.419 0.701 -0.525", "Hf#3": "2.335 -0.132 -0.358", "Sr#4": "-0.740 2.647 0.070", "O#5": "1.042 -1.609 0.342"}, "largest_force_left_eV/Å": 0.005}, "electrons_in_r²SCAN": {"net_spin_μB": 0, "least_gap_within_one_spin_at_the_k_point_eV": 4.72, "energies_of_other_net_spins_above_it_unrelaxed_eV": {"2 μB": 4.77}}, "top_of_the_host's_phonon_bands_in_r²SCAN": "820 cm⁻¹, from the force constants of a perfect cell of 144 sites. Those lack the long-range field of the longest longitudinal optical waves, which may lie higher, or in a gap. Without that field a gap among the optical bands can also close, and a mode in it then isn't listed.", "local_modes": [{"r²SCAN_wavenumber_cm⁻¹": 3610, "degeneracy": 1, "lies": "340% above the host's phonon bands", "motion": "It mainly stretches O#2–H#1.", "shares_of_its_kinetic_energy": {"H#1": 0.94, "O#2": 0.06}, "moves_for_a_longest_of_1": {"H#1": "-0.46 -0.70 0.54", "O#2": "0.03 0.04 -0.03"}, "changes_of_bonds_with_those_moves": {"H#1–O#2": 1.06, "H#1–Hf#3": 0.5, "H#1–Sr#4": 0.54}, "isotopes_in_r²SCAN": [{"change": "D in place of H at H#1", "wavenumber_cm⁻¹": 2624, "shift_cm⁻¹": -985.9, "ratio_of_H's_to_D's": 1.376}, {"change": "¹⁸O in place of ¹⁶O at O#2", "wavenumber_cm⁻¹": 3599, "shift_cm⁻¹": -11.2}], "anharmonic_in_r²SCAN": {"fundamental_cm⁻¹": 3429, "change_from_the_harmonic_%": -5.0, "first_overtone_cm⁻¹": 6669, "fundamental_with_D_cm⁻¹": 2530, "ratio_of_H's_to_D's": 1.356, "change_in_O#2–H#1_in_Å_and_energy_in_eV": ["-0.253 2.924", "-0.126 0.500", "0.000 0.000", "0.126 0.271", "0.253 0.827", "0.379 1.435", "0.505 1.988"], "notes": ["Of the terms that are left out, the neighbours' giving way to its mean pull would by itself lower it by roughly 1%."]}, "by_method_cm⁻¹": {"r²SCAN": 3610, "HSE06": 3673, "PBEsol": 3388, "RPBE": 3535}, "methods'_range_as_%_of_their_mean": 8.0}, {"r²SCAN_wavenumber_cm⁻¹": 883, "degeneracy": 1, "lies": "8% above the host's phonon bands", "motion": "H#1 moves across its bond to O#2: a bend, or wag.", "shares_of_its_kinetic_energy": {"H#1": 0.85, "O#2": 0.07}, "moves_for_a_longest_of_1": {"H#1": "-0.88 0.23 -0.41", "O#2": "0.05 -0.03 0.04"}, "changes_of_bonds_with_those_moves": {"H#1–Hf#3": 0.82, "H#1–Sr#4": -0.45}, "isotopes_in_r²SCAN": [{"change": "D in place of H at H#1", "no_value": "It then mixes with other modes, or no longer counts as local."}, {"change": "¹⁸O in place of ¹⁶O at O#2", "wavenumber_cm⁻¹": 880, "shift_cm⁻¹": -3.2}], "by_method_cm⁻¹": {"r²SCAN": 883, "HSE06": 904, "PBEsol": 854, "RPBE": 840}, "methods'_range_as_%_of_their_mean": 7.3}], "light_atoms_in_r²SCAN": [{"atom": "H#1", "neighbours_Å": {"O#2": 0.971, "Hf#3": 2.366, "Sr#4": 2.75}, "nearest_N_O_or_F_that_it_faces": "O#5, at 1.95 Å from it and 2.54 Å from O#2, with an angle of 117° at the H", "principal_axes": [{"axis": "-0.46 -0.70 0.54", "force_constant_eV/Å²": 45.6, "own_wavenumber_cm⁻¹": 3509, "quartiles_cm⁻¹": [3610, 3610, 3610]}, {"axis": "-0.87 0.24 -0.43", "force_constant_eV/Å²": 2.67, "own_wavenumber_cm⁻¹": 849, "quartiles_cm⁻¹": [880, 880, 880]}, {"axis": "-0.17 0.67 0.72", "force_constant_eV/Å²": 1.53, "own_wavenumber_cm⁻¹": 644, "quartiles_cm⁻¹": [630, 660, 690]}], "harmonic_zero_point_energy_saved_by_D_meV": 88}], "bonds_by_method_Å": {"H#1–O#2": {"r²SCAN": 0.971, "HSE06": 0.968, "PBEsol": 0.989, "RPBE": 0.976}, "H#1···O#5": {"r²SCAN": 1.948, "HSE06": 1.933, "PBEsol": 1.872, "RPBE": 1.942}}, "host_crystal": {"primitive_cell_Å": ["5.1136 0.0000 -0.0068", "0.0000 5.1816 0.0000", "-0.8647 0.0000 5.2237"], "supercell_matrices": {"96 sites": [[0, 0, -2], [2, 0, 1], [-1, -2, 0]]}}, "run_times": ["r²SCAN relaxation, force constants and local modes, in VASP, in the small cell (97 atoms): 3,303 s on 16 vCPUs (AMD EPYC).", "HSE06 relaxation and displacements, in VASP, in the small cell (97 atoms): 3,006 s on 32 vCPUs (Intel Xeon).", "PBEsol relaxation and displacements, in VASP, in the small cell (97 atoms): 1,056 s on 16 vCPUs (AMD EPYC).", "RPBE relaxation and displacements, in VASP, in the small cell (97 atoms): 1,350 s on 16 vCPUs (AMD EPYC).", "r²SCAN single point at another spin, in VASP, in the small cell (97 atoms): 273 s on 32 vCPUs (AMD EPYC)."]}